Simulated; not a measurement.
{"formula": "RbAsS3", "space_group": "P2_1", "property": "band gap", "method": {"name": "HSE06, without phonons or spin–orbit coupling, but for the values that name the coupling", "program": "dft", "known_error": "In our tests on 150 semiconductors to which it gave 1 to 4 eV, HSE06 missed the measured gap by 0.3 eV on average, and was up to about 1 eV too narrow in ionic ones."}, "notes": ["HSE06's band edges were sought on its k-mesh, at points where the ground state's bands lie at or near their edges, and where its own levels pointed to a narrower gap. So a place that symmetry doesn't fix is usually taken from those bands, and is only rough.", "Coordinates of k are in the reciprocal axes of the conventional cell."], "caution": "The crystal's structure or ground state is in some doubt; see the notes after the results.", "values": {"band_gap_eV": 2.73, "gap_type": "indirect, but nearly direct", "valence_top_at": "near k = (0.37, 0, 0.34)", "conduction_bottom_at": "near k = (0.34, 0, −0.52)", "least_direct_gap_eV": 2.74, "least_direct_gap_at": "near k = (0.35, 0, −0.57)", "band_gap_with_spin_orbit_eV": 2.7}, "structure": {"cell": {"a": 4.65, "b": 7.458, "c": 8.001, "beta": 99.18}, "sites": [["Rb", "2a", 0.06, 0, 0.1898], ["As", "2a", 0.2794, 0.0367, 0.7567], ["S", "2a", 0.0965, 0.3916, 0.4225], ["S", "2a", 0.4055, 0.5874, 0.445], ["S", "2a", 0.4841, 0.8241, 0.9103]], "relaxed_in": "r²SCAN+rVV10", "starting_structure": "a guess, made by putting other elements into another crystal's structure, and relaxing or resizing it with learned potentials"}, "ground_state": {"method": "r²SCAN+rVV10", "program": "dft", "energy_above_hull_meV_per_atom": 0, "band_gap_eV": 2.11, "magnetic_order": "none"}, "notes_on_the_results": {"notes": ["At their nearest, the two edges' k-points lie 0.11 Å⁻¹ apart.", "The gap with spin–orbit coupling is HSE06's, less the 0.03 eV that the coupling takes from the gap in r²SCAN on this structure.", "The remaining notes are on the crystal's structure and ground state.", "Learned potentials relaxed some other structures of this formula and put them higher, and DFT didn't calculate them, so one may still be lower."]}, "run_times": {"this_property": ["HSE06 single point with band energies (10 atoms, 45 k-points, bands at 9 k-points): 19 s on 16 vCPUs (AMD EPYC).", "r²SCAN single point, 2 runs (10 atoms): 8 s (45 k-points) and 20 s (144 k-points) on 4 vCPUs (AMD EPYC).", "r²SCAN single point with band energies (10 atoms, 45 k-points, bands at 100 k-points): 8 s on 16 vCPUs (AMD EPYC).", "r²SCAN single point with band energies (10 atoms, 45 k-points, bands at 18 k-points): 13 s on 4 vCPUs (Intel Xeon).", "r²SCAN+SOC single point with band energies (10 atoms, 45 k-points, with a search for the band edges over many further k-points): 27 s on 16 vCPUs (AMD EPYC).", "Together these used 17 vCPU-minutes.", "Of these, the runs added for a study of the band edges with spin–orbit coupling (methods run: r²SCAN, r²SCAN+SOC) used 12 vCPU-minutes.", "A calculation may also rest on runs that weren't added for it."]}}